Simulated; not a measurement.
{"formula": "AgAlP2S6", "space_group": "Fdd2", "property": "orbital make-up of the electronic states", "method": {"name": "r²SCAN, with Löwdin's projections of the states", "program": "our DFT code", "known_error": "In our tests on 61 crystals, our DFT code and VASP agreed within 0.05 eV on a centre and 1 point on a share nine times in ten, but another choice of orbitals often changes a share by 10 to 60% of itself, and typically moves a centre by 0.1 eV, or by 0.3 for an early metal's d and 0.7 for a metal's p."}, "notes": ["Our DFT code projects the states on free atoms' orbitals, made orthogonal by Löwdin's method, and our own script averages over energy, so counts and shares are approximate.", "A shell's centre is the mean energy of the middle 80% of its filled states, over all its element's atoms, and its marks are the means around their 10% and 90% points. Its count includes its share of the bonds, so a formally empty shell has one too.", "Energies are from the valence-band top, and states are counted down to −12 eV, or −17 for Al 3p, P 3p and S 3p. A shell may have gaps between its marks, so its centre is a mean and needn't be a level. Weight in a distant band can pull a mark far out, and the centre too.", "The shares of the highest filled and the lowest empty state are means over any states that are degenerate with them. Those within 0.3 eV can differ, since a flatter band nearby can outweigh that state.", "The remaining notes are on the crystal's structure and ground state.", "r²SCAN puts Cu's and Ag's filled d levels too high, so such a compound's gap is typically 0.6 to 1.1 eV too narrow, and can close."], "caution": "Some of these results are doubtful; see the notes after them.", "values": {"filled_shells": {"Ag 4d": {"electrons_per_atom": 9.9, "centre_eV": -2.52, "lower_mark_eV": -3.5, "upper_mark_eV": -0.9}, "Al 3p": {"electrons_per_atom": 1.7, "centre_eV": null, "lower_mark_eV": null, "upper_mark_eV": -2.1}, "P 3p": {"electrons_per_atom": 2.9, "centre_eV": null, "lower_mark_eV": null, "upper_mark_eV": -2.9}, "S 3p": {"electrons_per_atom": 4.6, "centre_eV": -2.81, "lower_mark_eV": -6.3, "upper_mark_eV": -0.6}}, "shares_within_0.3_eV_of_the_valence_band_top_percent": {"S 3p": 72, "Ag 4d": 23, "P 3p": 2, "the rest": 4}, "shares_within_0.3_eV_of_the_conduction_band_bottom_percent": {"S 3p": 35, "P 3p": 12, "Al 3p": 3, "Ag 4d": 1, "the rest": 50}, "shares_of_the_highest_filled_state_percent": {"S 3p": 76, "Ag 4d": 20, "P 3p": 1, "the rest": 3}, "shares_of_the_lowest_empty_state_percent": {"S 3p": 33, "P 3p": 12, "Al 3p": 3, "Ag 4d": 1, "the rest": 51}}, "structure": {"cell": {"a": 7.941, "b": 10.835, "c": 20.786}, "sites": [["Ag", "8a", 0, 0, 0], ["Al", "8a", 0, 0, 0.3304], ["P", "16b", 0.1132, 0.4408, 0.671], ["S", "16b", 0.0054, 0.2762, 0.8421], ["S", "16b", 0.0205, 0.2442, 0.5043], ["S", "16b", 0.0297, 0.265, 0.6643]], "relaxed_in": "r²SCAN", "starting_structure": "a guess, made by putting other elements into another crystal's structure, and relaxing or resizing it with learned potentials"}, "ground_state": {"method": "r²SCAN", "program": "our DFT code", "energy_above_hull_meV_per_atom": 0, "magnetic_order": "none"}, "notes_on_the_results": {"notes": ["Part of Al 3p lies far down, among the s bands, which pull its lower mark down to −15.0 eV, and can pull its centre too, which comes out at −7.22 eV, so neither is given as a value.", "Part of P 3p lies far down, among the s bands, which pull its lower mark down to −13.5 eV, and can pull its centre too, which comes out at −7.41 eV, so neither is given as a value.", "The rest of the states lies in shells that aren't named, such as most elements' outer s, or in no orbital, as between the atoms. At the conduction-band bottom it is so large that the named shells are a poor description. Most metals' empty p shells aren't projected on, so their neighbours' counts and shares take in part of that weight."]}, "run_times": {"this_property": ["Our DFT code, r²SCAN single point with density of states (20 atoms, 4×4×4 k-mesh, 9×9×9 k-mesh for the density of states): 71 s on 16 vCPUs (AMD EPYC)."]}}